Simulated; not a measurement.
{"material": "I-4 Ti₃Ge(101) on Pmc2₁ ScAlN₂(100) [wurtzite (11-20)]", "family": "metals on semiconductors and insulators", "design": {"substrate": "ScAlN2", "film": "Ti3Ge", "fit": 1}, "method": "One abrupt interface between two stoichiometric slabs in vacuum, at 0 K, with the film strained to the substrate. Indices are on the axes of each space group's standard setting. Each crystal was relaxed beforehand in r²SCAN+rVV10 in VASP. The learned potential PET-MAD ranked its faces and endings, and with D3 chose the arrangement, and but for magnetic metals and some other magnets set the film's thinning and inner displacements and each slab's far face, which DFT holds as they are. r²SCAN+rVV10 in our DFT code (PAW, 480 eV, dipole correction) relaxed up to 6 Å on each side of the interface, and the same atoms of each slab alone, for up to three pairs of endings. The values are those of the pair with the highest work of separation less the cost of its two cuts, which is the potential's less what the bare slabs gain in DFT. Band edges are those of the unstrained bulk crystals in HSE06, plus any spin–orbit shift from r²SCAN in VASP, lined up by the atoms' potentials in each slab's middle, and followed to the interface along any field there.", "check_against_measurements": {"summary": "The barriers were compared with published measurements on 249 pairs, whatever face was measured and with a pair's two barriers related by its measured gap, and were 0.45 eV off for electrons and 0.53 for holes (root mean square), with the largest misses on wide gaps. Their differences between two substrates under one metal beat predicting none, though for electrons only narrowly without the gaps of over 5 eV, but those between two metals on one substrate didn't: they were 0.44 eV off against 0.38, though 70% of those measured at 0.2 eV or more had the right sign. The works were compared with those of 62 pairs, mostly from liquid drops on ceramics or glass and then raised by 28% (the median by which the solid metals' calculated surface energies exceed their liquids' measured surface tensions), and were 0.76 J/m² too high on average, most of all on nitrides, SiC and diamond, and their differences were worse than predicting none (1.04 against 0.54 J/m²). The dipole is unchecked. Where two metals' barriers were calculated to differ by 0.65 eV or more, the measured difference was typically a third of that, so a ranking of metals is the calculation's, and may not hold in real contacts. The 25 electron barriers that were calculated at 0.6 eV or less, with 1.5 eV or more for holes, were 0.5 eV too low on average. About a fifth of the library was added after this comparison: most of its magnets, ordered alloys and semimetals, every crystal of over 24 atoms, and those with Pr, Nd or a noble gas. Eleven electron barriers with those metals, seven of them Cr's, were then 0.77 eV off, or 0.43 without Cr on BN, which was 2.2 eV too low. Three more were stopped unfinished.", "properties": {"electron barrier": {"bar": "missed, with an error in a change of substrate of 0.63 eV, against a bar of 0.40 and 1.31 for predicting no change", "least_change_taken_as_resolved": "0.65 eV"}, "hole barrier": {"bar": "missed, with an error in a change of substrate of 0.80 eV, against a bar of 0.40 and 1.71 for predicting no change", "least_change_taken_as_resolved": "0.8 eV"}}, "failed": {"a barrier's change between two metals on one substrate": "an error of 0.44 eV, against a bar of 0.40 and 0.38 for predicting no change", "work of separation": "an error in a change of 1.04 J/m², against a bar of 0.45 and 0.54 for predicting no change"}}, "known_limit": "Against measurements of liquid metals on crystals with a gap, this method's works of separation did worse than predicting no change. They are those of ideal, clean faces, and can be many times the measured ones, above all on diamond, SiC and nitrides.", "warnings": ["Under this face, ScAlN₂'s ordered cell has planes with unlike shares of Sc and Al, where a random alloy's are alike. So its bare levels and the values belong to this ordering and ending, and needn't be the alloy's.", "ScAlN₂ is a small ordered cell, which stands for a crystal whose mixed atoms are usually disordered. Its gap and band edges may differ from a random one's by a few tenths of an eV.", "Nothing tests how far the two crystals would react in time, or whether this interface could be grown. Other faces, endings or oxygen contents can give very different values."], "caution": "Some of these results are doubtful; see the notes after them.", "substrate": {"formula": "ScAlN2", "space_group": "Pmc2_1", "lattice_lengths_A": [3.322, 5.916, 4.934], "face": "(100)", "cells_in_the_ending": 1, "outer_planes_before_relaxing": "Al₂N₂, Sc₂N₂ at 1.7 Å", "on_the_relaxed_bare_face": "each element's outermost atom lies at a depth of 0.0 Å for N, 0.3 Å for Al and 1.6 Å for Sc", "hse06_gap_eV": 4.21, "r2scan_rvv10_gap_without_spin_orbit_coupling_eV": 3.37, "spin_orbit_coupling_included": false, "bare_ionisation_energy_eV": 6.84, "bare_electron_affinity_eV": 2.63}, "film": {"formula": "Ti3Ge", "space_group": "I-4", "lattice_lengths_A": [10.184, 10.184, 5.129], "face": "(101)", "cells_in_the_ending": 1, "outer_planes_before_relaxing": "Ti₂, TiGe at 0.8 Å, Ti₂Ge at 1.3 Å, Ti at 1.8 Å", "on_the_relaxed_bare_face": "each element's outermost atom lies at a depth of 0.0 Å for Ti and 0.3 Å for Ge", "note": "The lattice lengths are the unstrained crystal's, and the bare levels the strained film's.", "bare_work_function_eV": 3.8}, "fit": "1 cell of Ti₃Ge(101) on 2 of ScAlN₂(100), with [1-1-1] along [01-1], in 58.4 Å² and 144 atoms; the film is strained by +3.8% and −3.1% in the plane and −0.1% along its normal", "values": {"electron_barrier_eV": 1.36, "hole_barrier_eV": 2.85, "work_of_separation_J_per_m2": 3.12, "shortest_distance_across_A": 1.91, "interface_dipole_eV": -0.19}, "standard_errors": {}, "definitions": {"electron_barrier_eV": "The substrate's conduction edge less the Fermi level.", "hole_barrier_eV": "The Fermi level less the substrate's valence edge.", "work_of_separation_J_per_m2": "The energy to part the interface into two relaxed slabs, with the film still strained.", "shortest_distance_across_A": "The shortest distance between an atom of the substrate and one of the film.", "interface_dipole_eV": "How far joining raises the film's levels against the substrate's, from where a common vacuum level puts them."}, "search": ["the learned potential PET-MAD, with D3's dispersion, relaxed 96 placings of 6 pairs of endings, and has a work of separation of 3.20 J/m² for this one", "ScAlN₂ ends, before relaxing and in one cell of its face, in Al₂N₂, Sc₂N₂ at 1.7 Å", "Ti₃Ge ends, before relaxing and in one cell of its face, in Ti₂, TiGe at 0.8 Å, Ti₂Ge at 1.3 Å, Ti at 1.8 Å", "ScAlN₂'s indices are on its ordered cell's axes, and its (100) is the (11-20) face of its parent wurtzite"], "other_endings": ["in the same DFT with ScAlN₂ ending in Sc₂N₂, Al₂N₂ at 1.7 Å, which ranks 0.38 J/m² behind: electron barrier 1.62 eV, hole barrier 2.59 eV, dipole +2.47 eV and work of separation 2.73 J/m², with a bare ionisation energy of 3.92 eV for ScAlN₂ and Ti–N nearest across (its joined cell's furthest atom, of Ti, moved 1.59 Å; less sure, for states deep in a bare slab's gap and a rearranged joined cell)", "in the same DFT with Ti₃Ge ending in Ge, Ti₂ at 0.7 Å, Ti₃ at 1.2 Å, TiGe at 1.8 Å, which ranks 0.51 J/m² behind: electron barrier 1.51 eV, hole barrier 2.70 eV, dipole −0.10 eV and work of separation 2.64 J/m², with a bare work function of 4.04 eV for Ti₃Ge and Ti–N nearest across (its joined cell's furthest atom, of Ti, moved 1.45 Å; less sure, for a field in a slab and a rearranged joined cell)"], "bonding": "shortest distance across 1.91 Å (Ti–N, the film's atom first); contacts within 1.17 times their covalent radii and 0.7 Å of both atoms' shortest: Ti–N 6.9 per nm² at 1.91–2.00 Å, Ge–Al 3.4 per nm² at 2.47–2.60 Å, Ti–Al 3.4 per nm² at 3.09–3.22 Å", "structure": {"cell_A": [[4.934, 5.916, 0.0], [-4.934, 5.916, 0.0], [0.0, 0.0, 46.08]], "symbols": "Sc Sc N N Al Al N N Sc Sc N N Al Al N N Sc Sc N N Al Al N N Sc Sc N N Al Al N N Sc Sc N N Al Al N N Sc Sc N N Al Al N N Sc Sc N N Al Al N N Sc Sc N N Al Al N N Sc Sc N N Al Al N N Sc Sc N N Al Al N N Sc Sc N N Al Al N N Sc Sc N N Al Al N N Ge Ti Ti Ti Ti Ti Ti Ge Ti Ti Ti Ge Ge Ti Ti Ti Ge Ti Ti Ti Ti Ti Ti Ge Ti Ti Ti Ge Ge Ti Ti Ti Ge Ti Ti Ti Ti Ti Ti Ge Ti Ti Ti Ge Ge Ti Ti Ti", "substrate_atoms": 96, "positions_from_the_learned_potential_A": [[-0.03, 10.83, 6.7], [-2.5, 6.93, 6.7], [2.08, 4.94, 6.83], [-0.39, 6.9, 6.83], [2.52, 3.93, 8.38], [0.05, 1.99, 8.38], [-0.51, 9.71, 8.33], [-2.98, 8.04, 8.33], [-0.01, 10.79, 10.04], [-2.48, 6.95, 10.04], [2.15, 4.83, 10.06], [-0.31, 7.0, 10.06], [2.56, 3.9, 11.7], [0.09, 2.01, 11.7], [-0.5, 9.7, 11.7], [-2.96, 8.05, 11.7], [-0.0, 10.79, 13.36], [-2.47, 6.95, 13.36], [2.16, 4.83, 13.36], [-0.31, 7.0, 13.36], [2.56, 3.9, 15.02], [0.09, 2.01, 15.02], [-0.5, 9.7, 15.02], [-2.96, 8.05, 15.02], [-0.0, 10.79, 16.68], [-2.47, 6.95, 16.68], [2.16, 4.83, 16.68], [-0.31, 7.0, 16.68], [2.56, 3.9, 18.34], [0.09, 2.01, 18.34], [-0.5, 9.7, 18.34], [-2.96, 8.05, 18.34], [-0.0, 10.79, 20.01], [-2.47, 6.95, 20.01], [2.16, 4.83, 20.01], [-0.31, 7.0, 20.01], [2.56, 3.89, 21.65], [0.08, 2.02, 21.63], [-0.5, 9.72, 21.72], [-2.98, 8.04, 21.7], [-0.13, 10.77, 23.43], [-2.5, 6.95, 23.34], [2.19, 4.79, 23.39], [-0.33, 6.99, 23.29], [2.42, 3.84, 25.11], [0.04, 1.98, 24.86], [-0.65, 9.6, 25.15], [-3.03, 7.89, 25.23], [-0.03, 4.91, 6.7], [2.43, 6.93, 6.7], [-2.86, 4.94, 6.83], [-0.39, 0.98, 6.83], [-2.41, 3.93, 8.38], [0.05, 7.9, 8.38], [-0.51, 3.79, 8.33], [1.95, 8.04, 8.33], [-0.01, 4.88, 10.04], [2.45, 6.95, 10.04], [-2.78, 4.83, 10.06], [-0.31, 1.09, 10.06], [-2.38, 3.9, 11.7], [0.09, 7.93, 11.7], [-0.5, 3.78, 11.7], [1.97, 8.05, 11.7], [-0.0, 4.88, 13.36], [2.46, 6.95, 13.36], [-2.77, 4.83, 13.36], [-0.31, 1.09, 13.36], [-2.38, 3.9, 15.02], [0.09, 7.93, 15.02], [-0.5, 3.78, 15.02], [1.97, 8.05, 15.02], [-0.0, 4.88, 16.68], [2.46, 6.95, 16.68], [-2.77, 4.83, 16.68], [-0.31, 1.09, 16.68], [-2.38, 3.9, 18.34], [0.09, 7.93, 18.34], [-0.5, 3.78, 18.34], [1.97, 8.05, 18.34], [-0.0, 4.88, 20.01], [2.46, 6.95, 20.01], [-2.77, 4.83, 20.01], [-0.31, 1.09, 20.01], [-2.39, 3.9, 21.61], [0.09, 7.94, 21.63], [-0.5, 3.8, 21.69], [1.97, 8.03, 21.69], [0.07, 4.9, 23.3], [2.46, 6.96, 23.36], [-2.88, 4.9, 23.16], [-0.34, 1.07, 23.28], [-2.39, 4.07, 24.72], [0.05, 7.9, 24.87], [-0.52, 3.75, 24.91], [1.89, 8.25, 24.87], [-2.33, 5.13, 39.38], [-1.99, 2.58, 38.82], [-4.18, 6.78, 38.54], [0.33, 9.87, 38.48], [-1.18, 7.22, 38.3], [-0.01, 4.64, 38.22], [2.98, 5.63, 37.76], [1.98, 3.08, 37.67], [1.4, 7.69, 36.87], [-2.44, 4.47, 36.73], [-0.56, 2.31, 36.59], [0.15, 11.54, 36.36], [-0.57, 6.21, 36.09], [-0.86, 9.13, 36.03], [-2.92, 7.24, 35.52], [1.25, 4.37, 35.37], [2.63, 8.59, 34.71], [3.27, 6.06, 34.48], [0.86, 10.42, 34.1], [0.4, 7.34, 33.99], [-1.25, 4.97, 33.88], [0.15, 2.41, 33.63], [-1.88, 9.11, 33.45], [-3.0, 6.63, 32.87], [1.48, 5.23, 32.47], [2.54, 7.99, 32.17], [4.4, 5.83, 31.96], [0.18, 9.13, 31.89], [-0.58, 3.91, 31.56], [-0.73, 6.77, 31.43], [-2.91, 4.84, 30.98], [1.16, 2.09, 30.8], [2.47, 6.21, 30.22], [-1.63, 9.65, 29.94], [0.91, 8.24, 29.45], [0.16, 5.02, 29.38], [-1.2, 2.44, 29.3], [-4.74, 5.85, 29.18], [-1.93, 6.98, 29.05], [-2.7, 4.39, 28.35], [1.36, 2.8, 27.84], [2.26, 5.48, 27.77], [-0.43, 9.74, 27.1], [0.01, 6.96, 27.3], [-0.55, 0.77, 26.95], [-0.53, 4.5, 26.69], [2.3, 8.18, 26.74], [-2.85, 6.37, 26.5]], "relaxed_positions_A": [[-0.03, 10.83, 6.7], [-2.5, 6.93, 6.7], [2.08, 4.94, 6.83], [-0.39, 6.9, 6.83], [2.52, 3.93, 8.38], [0.05, 1.99, 8.38], [-0.51, 9.71, 8.33], [-2.98, 8.04, 8.33], [-0.01, 10.79, 10.04], [-2.48, 6.95, 10.04], [2.15, 4.83, 10.06], [-0.31, 7.0, 10.06], [2.56, 3.9, 11.7], [0.09, 2.01, 11.7], [-0.5, 9.7, 11.7], [-2.96, 8.05, 11.7], [-0.0, 10.79, 13.36], [-2.47, 6.95, 13.36], [2.16, 4.83, 13.36], [-0.31, 7.0, 13.36], [2.56, 3.9, 15.02], [0.09, 2.01, 15.02], [-0.5, 9.7, 15.02], [-2.96, 8.05, 15.02], [-0.0, 10.79, 16.68], [-2.47, 6.95, 16.68], [2.16, 4.83, 16.68], [-0.31, 7.0, 16.68], [2.56, 3.9, 18.34], [0.09, 2.01, 18.34], [-0.5, 9.7, 18.34], [-2.96, 8.05, 18.34], [-0.0, 10.79, 20.01], [-2.47, 6.95, 20.01], [2.16, 4.83, 20.01], [-0.31, 7.0, 20.01], [2.57, 3.89, 21.67], [0.09, 2.02, 21.64], [-0.49, 9.72, 21.71], [-2.96, 8.04, 21.68], [-0.13, 10.78, 23.45], [-2.48, 6.93, 23.34], [2.19, 4.8, 23.38], [-0.31, 7.0, 23.28], [2.41, 3.86, 25.13], [0.06, 1.96, 24.85], [-0.65, 9.63, 25.15], [-3.01, 7.9, 25.17], [-0.03, 4.91, 6.7], [2.43, 6.93, 6.7], [-2.86, 4.94, 6.83], [-0.39, 0.98, 6.83], [-2.41, 3.93, 8.38], [0.05, 7.9, 8.38], [-0.51, 3.79, 8.33], [1.95, 8.04, 8.33], [-0.01, 4.88, 10.04], [2.45, 6.95, 10.04], [-2.78, 4.83, 10.06], [-0.31, 1.09, 10.06], [-2.38, 3.9, 11.7], [0.09, 7.93, 11.7], [-0.5, 3.78, 11.7], [1.97, 8.05, 11.7], [-0.0, 4.88, 13.36], [2.46, 6.95, 13.36], [-2.77, 4.83, 13.36], [-0.31, 1.09, 13.36], [-2.38, 3.9, 15.02], [0.09, 7.93, 15.02], [-0.5, 3.78, 15.02], [1.97, 8.05, 15.02], [-0.0, 4.88, 16.68], [2.46, 6.95, 16.68], [-2.77, 4.83, 16.68], [-0.31, 1.09, 16.68], [-2.38, 3.9, 18.34], [0.09, 7.93, 18.34], [-0.5, 3.78, 18.34], [1.97, 8.05, 18.34], [-0.0, 4.88, 20.01], [2.46, 6.95, 20.01], [-2.77, 4.83, 20.01], [-0.31, 1.09, 20.01], [-2.38, 3.9, 21.62], [0.1, 7.95, 21.64], [-0.48, 3.8, 21.68], [1.98, 8.03, 21.68], [0.06, 4.91, 23.33], [2.45, 6.97, 23.38], [-2.87, 4.91, 23.13], [-0.35, 1.07, 23.25], [-2.39, 4.14, 24.74], [0.05, 7.94, 24.86], [-0.52, 3.73, 24.9], [1.89, 8.29, 24.85], [-2.34, 5.12, 39.42], [-2.0, 2.57, 38.86], [-4.19, 6.77, 38.57], [0.32, 9.86, 38.51], [-1.19, 7.21, 38.33], [-0.02, 4.63, 38.26], [2.97, 5.62, 37.8], [1.97, 3.07, 37.7], [1.39, 7.68, 36.91], [-2.45, 4.46, 36.76], [-0.57, 2.3, 36.62], [0.14, 11.53, 36.4], [-0.58, 6.2, 36.13], [-0.87, 9.12, 36.07], [-2.94, 7.23, 35.55], [1.24, 4.36, 35.41], [2.62, 8.58, 34.74], [3.26, 6.05, 34.52], [0.85, 10.41, 34.13], [0.39, 7.33, 34.03], [-1.26, 4.96, 33.92], [0.14, 2.4, 33.67], [-1.89, 9.1, 33.48], [-3.01, 6.62, 32.91], [1.46, 5.22, 32.51], [2.53, 7.98, 32.21], [4.38, 5.82, 32.0], [0.17, 9.12, 31.92], [-0.6, 3.9, 31.6], [-0.75, 6.74, 31.44], [-2.93, 4.84, 30.97], [1.15, 2.03, 30.79], [2.44, 6.19, 30.24], [-1.62, 9.63, 29.95], [0.88, 8.23, 29.45], [0.16, 4.98, 29.39], [-1.24, 2.43, 29.33], [-4.72, 5.86, 29.15], [-1.91, 6.97, 29.04], [-2.72, 4.4, 28.33], [1.32, 2.77, 27.96], [2.22, 5.49, 27.76], [-0.48, 9.68, 27.14], [0.01, 6.94, 27.26], [-0.57, 0.76, 26.92], [-0.52, 4.46, 26.68], [2.29, 8.2, 26.72], [-2.83, 6.43, 26.47]], "largest_force_eV_per_A": 0.065}, "notes_on_the_results": {"warnings": ["The slab of ScAlN₂ carries a field, by which its levels are put 0.29 eV lower at the interface than in its middle. The values are less sure for that.", "The joined cell has rearranged, moving an atom of Ti in Ti₃Ge by 1.3 Å, and another search could end elsewhere."]}, "run_times": ["structure search with the learned potential PET-MAD and D3 (144 atoms): 391 s on 16 vCPUs (Intel Xeon).", "r²SCAN+rVV10 potentials and edges of a bulk crystal in our DFT code (8 atoms): 4 s on 16 vCPUs (AMD EPYC).", "HSE06 band edges of a bulk crystal in our DFT code (8 atoms): 5 s on 16 vCPUs (AMD EPYC).", "r²SCAN+rVV10 relaxation of a slab in our DFT code (144 atoms): 404 s on 16 vCPUs (AMD EPYC).", "r²SCAN+rVV10 single point of a slab in our DFT code, 7 runs (48 to 144 atoms): 36 to 233 s each on 16 vCPUs (AMD EPYC, Intel Xeon).", "r²SCAN+rVV10 relaxation of a slab in our DFT code, 6 runs (48 to 144 atoms): 38 to 310 s each on 16 vCPUs (AMD EPYC)."]}